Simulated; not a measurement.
{"reaction": "In(OH)2Cl + H2O → In(OH)3 + HCl", "what": "Protolysis in the gas: the OH of H2O takes the place of Cl on In, and that leaves with its H.", "about": "One reaction of two uncharged molecules in the gas. The first is a precursor for atomic layer or chemical vapour deposition, a fragment of one or the product of its earlier exchanges, and the other a co-reactant, etchant, by-product or radical that it may meet. Such reactions run where doses overlap, and are only analogues of those on a surface. The reaction was listed by rule, so the same pair may react faster in another way, and its molecules may never have been made. Each is taken as a monomer, though some, such as BH3 and many of Al's, dimerise. Formulas show which atoms are joined, and no multiple bonds.", "method": {"program": "PySCF 2.15.1, in Gaussian basis sets with density fitting. Elements beyond Kr have scalar-relativistic core potentials, and lighter ones no relativity.", "search": "The learned potential OrbMol-v2 searched each molecule's shapes, conformers and spins. It sought the path from random guesses with the bonds half made, and by drawing the free molecules together, and followed each saddle down on both sides. Isomers of one complex are taken to interconvert freely.", "structures": "The lowest few forms of each molecule and the lowest path's saddles were relaxed in ωB97X-D3(BJ), in def2-TZVP with def2-SVP on C and H. So were that path's intermediates, and the reactants' complex and the deepest one where the potential binds them by over 34 kJ/mol, in one whole spin. That functional also gave the harmonic vibrations (by finite differences), the dipoles, the Mayer bond orders and the Hirshfeld charges, whose free atoms are spherical, spin-restricted Hartree–Fock ones.", "energies": "Single points on those structures in def2-TZVPD, with no counterpoise correction. ωB97M-V is the main method, and each molecule has the spin that is lowest in it. Open shells are unrestricted, and so is a singlet saddle, pair's complex or molecule with a partly filled d shell, where ωB97X-D3(BJ) finds that lower. Those states were tested for stability only in that functional, from which the others start. The d⁰ molecules of Cr, Ru and Os were tested too, unless a doubt says otherwise, but are taken as open shells only where all four functionals prefer that by 8 kJ/mol or more, since exact exchange favours it. Other singlet molecules are restricted and untested. r²SCAN has no exact exchange, and usually puts barriers too low. Spin–orbit coupling is left out, but for the levels of free O, OH and halogen atoms, which are from separate first-order PBE0 runs in our DFT code.", "CCSD(T)": "On restricted Hartree–Fock orbitals with a frozen core, in def2-TZVPP, plus MP2's change on going to def2-QZVPP. It isn't extrapolated to a complete basis. Transition metals' outer s and p shells, and the d shells of Ga to Br and In to I, are correlated in these valence bases with no counterpoise correction, which overbinds their saddles and complexes (by up to 26 kJ/mol, or 39%, in a few tests in MP2).", "thermal_terms": "Ideal gases at 1 bar, of rigid rotors with unscaled harmonic vibrations, each in one conformer. The entropy of modes under about 100 cm⁻¹ is damped by Grimme's formula. All the methods share these terms.", "rates": "Transition-state theory from the free reactants over each saddle, with Eckart's tunnelling. That is in series with their meeting, as hard spheres 5 Å across, and with the products' parting, by detailed balance with such a meeting (or for a single product, with its falling apart at kT/h). They're forward rates, in the limit of high pressure, with any complex in a steady state. An error of 10 kJ/mol changes one eightfold at 300 °C. The shared entropies' error can be tenfold too, and isn't in the spread."}, "known_errors": ["Against measurements on small molecules, ωB97M-V missed three of our five marks. Its reaction enthalpies are off by 7 kJ/mol on average (8%) in 27 cases with no transition metal, which passed, and by 20 (24%) in 14 with one, which missed. Its 16 rates of abstraction are off threefold on average, which passed. Its 12 other rates are off twentyfold, and their changes between like cases by 106%, which missed. The worst are its only two of transition metals: Ti(NMe2)4 with NH3 is ten million times too slow, for no known reason, and Fe(CO)4 with H2, which changes spin, 20,000 times too fast. Its 20 activation energies are off by 7 kJ/mol (42%), which missed. In that order CCSD(T), which lacks that Ti case, is off by 6%, 16%, elevenfold, eightfold and 21%. Four more cases have no calculated rate. Nearly all the rates are of silanes and germanes, and none is of Mo, W, Ru, Rh or Ir, nor of an exchange between centres, a silylation, an addition to an oxo or a transfer of O.", "In 47 random cases with a rate, most of them small, a separate search from other random starts gave one over ten times higher in 1 (2%), by 300,000 times, and over ten times lower in 2.", "DFT refines only the potential's lowest saddle for a stage, unless that fails. "], "molecules": {"In(OH)2Cl": {"spin": "singlet", "reacting_bonds": ["In–Cl 2.31 Å, order 1.00"], "charges_e": ["In +0.78"], "dipole_D": 0.86, "symmetry_number": 2}, "H2O": {"spin": "singlet", "reacting_bonds": ["H–O 0.96 Å, order 1.00"], "dipole_D": 2.05, "symmetry_number": 2}, "In(OH)3": {"spin": "singlet", "reacting_bonds": ["In–O 1.97 Å, order 1.04"], "charges_e": ["In +0.83"], "dipole_D": 0.01, "symmetry_number": 3}, "HCl": {"spin": "singlet", "reacting_bonds": ["H–Cl 1.28 Å, order 0.99"], "dipole_D": 1.26, "symmetry_number": 1}}, "reaction_enthalpy_at_298_K_kJ_mol": {"ωB97M-V": 83.6, "PW6B95-D3(BJ)": 86.5, "PBE0-D3(BJ)": 88.4, "r²SCAN-D4": 84.2, "CCSD(T)": 80.6, "range": "7.8 kJ/mol, 9% of their mean size", "signs": "agree"}, "of_which_zero_point_kJ_mol": -6.9, "reaction_entropy_at_298_K_J_mol_K": -7.8, "ωB97M-V_reaction_free_energy_at_1_bar_kJ_mol": {"100 °C": 86.4, "200 °C": 86.9, "300 °C": 87.3, "400 °C": 87.6}, "paths": [{"whole_spin": "singlet", "tries": 76, "path": "The lowest found. A lower one may exist.", "stages": [{"no_barrier": "On the potential the free products can fall together into the reactants' complex with no barrier. ωB97X-D3(BJ) single points at 21 places on that approach, from +6 to -182 kJ/mol over those molecules in their lowest spins, show none over 4 kJ/mol, though one between two of them wouldn't show, and that functional and basis tend to bind more than ωB97M-V does."}], "lowest_complexes_found": [{"what": "the reactants' complex", "enthalpy_over_the_free_reactants_at_298_K_kJ_mol": {"ωB97M-V": -74.4, "PW6B95-D3(BJ)": -67.4, "PBE0-D3(BJ)": -69.3, "r²SCAN-D4": -74.9, "range": "7.5 kJ/mol, 10% of their mean size", "signs": "agree"}, "entropy_at_298_K_J_mol_K": -127.8, "parting": ["In–Cl 2.32 Å, order 0.98", "H–O 0.97 Å, order 0.94"], "forming": ["In–O 2.30 Å, order 0.36", "H–Cl 4.42 Å, order 0.00"], "charge_on_the_first_reactants_atoms_e": -0.2}]}], "rates": {"no_saddle": "The methods enter only by the reaction's free energy, so their agreement says nothing of the rate's error.", "°C": [100, 200, 300, 400], "log10_rate_constant_cm3_per_molecule_and_s": {"ωB97M-V": [-21.5, -18.9, -17.3, -16.1], "PW6B95-D3(BJ)": [-21.9, -19.3, -17.5, -16.3], "PBE0-D3(BJ)": [-22.2, -19.5, -17.7, -16.4], "r²SCAN-D4": [-21.6, -19.0, -17.3, -16.1], "CCSD(T)": [-21.1, -18.6, -17.0, -15.8], "range": [1.1, 0.9, 0.7, 0.6]}, "ωB97M-V_log10_chance_per_collision": [-12.2, -9.7, -8.1, -6.9], "ωB97M-V_limited_at_300_°C_by": "the products' parting, so this is only a ceiling, and the need to line up can make the real rate far lower"}, "run_times": ["search over shapes, conformers and spins, with the learned potential OrbMol-v2, 4 runs (2 to 7 atoms): 10 to 21 s each on 4 vCPUs (AMD EPYC, Intel Xeon).", "ωB97X-D3(BJ) relaxations and vibrations, and single points in four functionals, in PySCF, 2 runs (6 to 7 atoms): 156 to 200 s each on 8 vCPUs (AMD EPYC).", "ωB97X-D3(BJ) relaxations and vibrations, and single points in four functionals, in PySCF, 2 runs (2 to 3 atoms): 8 to 18 s each on 4 vCPUs (AMD EPYC).", "search for a reaction's path, with the learned potential OrbMol-v2 (9 atoms): 137 s on 16 vCPUs (Intel Xeon).", "ωB97X-D3(BJ) single points along a path, in PySCF (9 atoms): 273 s on 8 vCPUs (AMD EPYC).", "ωB97X-D3(BJ) relaxation of a complex, its vibrations, and single points in four functionals, in PySCF (9 atoms): 326 s on 8 vCPUs (Intel Xeon).", "CCSD(T) in a triple-zeta basis, and MP2 in that and a quadruple-zeta one, in PySCF, 2 runs (6 to 7 atoms): 100 to 158 s each on 8 vCPUs (AMD EPYC).", "CCSD(T) in a triple-zeta basis, and MP2 in that and a quadruple-zeta one, in PySCF, 2 runs (2 to 3 atoms): 4 to 5 s each on 4 vCPUs (AMD EPYC)."]}